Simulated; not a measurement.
{"material": "Fm-3m ZrO₂(110) on Pbca HfO₂(011)", "family": "junctions of semiconductors and insulators", "design": {"substrate": "HfO2 Pbca", "film": "ZrO2 Fm-3m", "fit": 1}, "method": "One abrupt interface between two stoichiometric slabs in vacuum, at 0 K, with the film strained to the substrate. Indices are on the axes of each space group's standard setting. Each crystal was relaxed beforehand in r²SCAN+rVV10 in VASP. The learned potential PET-MAD ranked its faces and endings, and with D3 chose the arrangement, and but for magnetic metals and some other magnets set the film's thinning and inner displacements and each slab's far face, which DFT holds as they are. r²SCAN+rVV10 in our DFT code (PAW, 480 eV, dipole correction) relaxed up to 6 Å on each side of the interface, and the same atoms of each slab alone, for up to three pairs of endings. The values are those of the pair with the highest work of separation less the cost of its two cuts, which is the potential's less what the bare slabs gain in DFT. Band edges are those of the unstrained bulk crystals in HSE06, plus any spin–orbit shift from r²SCAN in VASP, lined up by the atoms' potentials in each slab's middle, and followed to the interface along any field there.", "check_against_measurements": {"summary": "The valence offsets were compared with published measurements on 103 pairs, whatever face was measured, and the conduction offsets on 40, many of them derived from measured gaps. They were 0.91 and 0.93 eV off (root mean square). Half of the valence offsets were within 0.38 eV, but 19 missed by over 1 eV, and the worst by 3.9 eV. Sorted afterwards, those with a face that is said to be made neutral by a partly filled plane, or with a warning of a field, did no better than predicting no change, and those with a gap of over 6 eV were about 1.2 eV off. The work and the dipole are unchecked. About a fifth of the library was added after this comparison: most of its magnets, ordered alloys and semimetals, every crystal of over 24 atoms, and those with Pr, Nd or a noble gas.", "properties": {"valence offset": {"bar": "missed, with a mean error in a change of 0.92 eV, against a bar of 0.35 and 1.76 for predicting no change", "least_change_taken_as_resolved": "0.95 eV"}, "conduction offset": {"bar": "missed, with a mean error in a change of 0.70 eV, against a bar of 0.35 and 1.42 for predicting no change", "least_change_taken_as_resolved": "0.95 eV"}}}, "known_limit": "Our DFT code often warns that a k-mesh, which is shifted off Γ, lacks the crystal's symmetry. For 107 bulk crystals with that warning, the HSE06 gaps were within 0.1 eV of VASP's. Its effect on the slabs is untested.", "warnings": ["Nothing tests how far the two crystals would react in time, or whether this interface could be grown. Other faces, endings or oxygen contents can give very different values."], "substrate": {"formula": "HfO2", "space_group": "Pbca", "lattice_lengths_A": [5.037, 9.968, 5.214], "face": "(011)", "cells_in_the_ending": 1, "outer_planes_before_relaxing": "HfO, HfO₂ at 0.4 Å, O₃ at 0.8 Å, HfO at 1.2 Å", "on_the_relaxed_bare_face": "each element's outermost atom lies at a depth of 0.0 Å for O and 0.7 Å for Hf", "hse06_gap_eV": 6.01, "r2scan_rvv10_gap_without_spin_orbit_coupling_eV": 4.88, "spin_orbit_coupling_included": true, "bare_ionisation_energy_eV": 7.66, "bare_electron_affinity_eV": 1.65}, "film": {"formula": "ZrO2", "space_group": "Fm-3m", "lattice_lengths_A": [5.081, 5.081, 5.081], "face": "(110)", "cells_in_the_ending": 1, "outer_planes_before_relaxing": "ZrO₂, ZrO₂ at 1.8 Å", "on_the_relaxed_bare_face": "each element's outermost atom lies at a depth of 0.0 Å for O and 0.3 Å for Zr", "note": "The lattice lengths are the unstrained crystal's, and the bare levels the strained film's.", "hse06_gap_eV": 5.0, "r2scan_rvv10_gap_without_spin_orbit_coupling_eV": 3.89, "spin_orbit_coupling_included": true, "bare_ionisation_energy_eV": 6.36, "bare_electron_affinity_eV": 1.36}, "fit": "3 cells of ZrO₂(110) on 1 of HfO₂(011), with [001] along [100], in 56.7 Å² and 195 atoms; the film is strained by +4.4% and −0.9% in the plane and −2.0% along its normal", "values": {"valence_offset_eV": 0.7, "conduction_offset_eV": -0.32, "work_of_separation_J_per_m2": 2.3, "shortest_distance_across_A": 1.94, "interface_dipole_eV": -0.61, "alignment": "straddling (type I), with the lower conduction edge in ZrO₂ and the higher valence edge in ZrO₂"}, "standard_errors": {}, "definitions": {"valence_offset_eV": "The film's valence edge less the substrate's.", "conduction_offset_eV": "The film's conduction edge less the substrate's.", "work_of_separation_J_per_m2": "The energy to part the interface into two relaxed slabs, with the film still strained.", "shortest_distance_across_A": "The shortest distance between an atom of the substrate and one of the film.", "interface_dipole_eV": "How far joining raises the film's levels against the substrate's, from where a common vacuum level puts them."}, "search": ["the learned potential PET-MAD, with D3's dispersion, relaxed 32 placings, and has a work of separation of 2.38 J/m² for this one", "HfO₂ ends, before relaxing and in one cell of its face, in HfO, HfO₂ at 0.4 Å, O₃ at 0.8 Å, HfO at 1.2 Å", "ZrO₂ ends, before relaxing and in one cell of its face, in ZrO₂, ZrO₂ at 1.8 Å"], "other_endings": [], "bonding": "shortest distance across 1.94 Å (O–Hf, the film's atom first); contacts within 1.17 times their covalent radii and 0.7 Å of both atoms' shortest: O–Hf 3.5 per nm² at 1.94–2.01 Å, Zr–O 5.3 per nm² at 2.08–2.24 Å", "structure": {"cell_A": [[5.037, 0.0, 0.0], [0.0, 11.249, 0.0], [0.0, 0.0, 51.2]], "symbols": "Hf O Hf O O O O O O Hf O Hf Hf O Hf O O O O O O Hf O Hf Hf O Hf O O O O O O Hf O Hf Hf O Hf O O O O O O Hf O Hf Hf O Hf O O O O O O Hf O Hf Hf O Hf O O O O O O Hf O Hf Hf O Hf O O O O O O Hf O Hf Hf O Hf O O O O O O Hf O Hf Zr O O Zr O O Zr O O Zr O O Zr O O Zr O O Zr O O Zr O O Zr O O Zr O O Zr O O Zr O O Zr O O Zr O O Zr O O Zr O O Zr O O Zr O O Zr O O Zr O O Zr O O Zr O O Zr O O Zr O O Zr O O Zr O O Zr O O Zr O O Zr O O Zr O O Zr O O Zr O O Zr O O", "substrate_atoms": 96, "positions_from_the_learned_potential_A": [[4.28, 10.66, 7.66], [0.53, 0.67, 6.87], [1.38, 4.96, 7.57], [2.39, 6.56, 7.01], [2.56, 3.29, 7.65], [0.1, 3.3, 7.77], [2.68, 9.3, 7.95], [0.12, 8.84, 7.8], [4.64, 5.66, 8.21], [3.68, 7.47, 8.26], [3.07, 0.69, 8.58], [1.3, 1.78, 8.35], [3.85, 3.84, 9.25], [2.06, 5.07, 9.41], [1.35, 9.25, 9.55], [0.37, 11.08, 9.35], [0.03, 7.66, 10.02], [2.56, 7.58, 10.03], [0.06, 2.3, 10.11], [2.56, 2.43, 10.29], [3.1, 10.03, 10.54], [3.75, 0.72, 10.6], [4.47, 5.0, 10.88], [1.21, 6.14, 10.95], [3.83, 8.39, 11.63], [0.64, 9.46, 11.62], [1.23, 2.57, 11.95], [1.88, 4.49, 12.06], [2.51, 0.84, 12.26], [5.02, 0.79, 12.37], [2.51, 6.88, 12.48], [5.02, 6.82, 12.59], [4.37, 3.17, 12.81], [3.75, 5.11, 12.89], [3.18, 9.52, 13.19], [1.29, 10.56, 13.21], [3.75, 1.52, 13.95], [1.86, 2.56, 13.97], [1.29, 6.97, 14.27], [0.66, 8.91, 14.35], [0.01, 5.26, 14.57], [2.53, 5.2, 14.68], [0.01, 0.05, 14.79], [2.53, 11.24, 14.9], [3.18, 7.59, 15.12], [3.81, 9.52, 15.2], [4.37, 2.69, 15.5], [1.23, 3.73, 15.52], [3.81, 5.94, 16.26], [0.66, 6.98, 16.28], [1.23, 0.14, 16.58], [1.86, 2.08, 16.66], [2.51, 9.67, 16.88], [5.02, 9.62, 16.99], [2.51, 4.47, 17.1], [5.02, 4.41, 17.21], [4.37, 0.75, 17.43], [3.75, 2.69, 17.51], [3.18, 7.11, 17.81], [1.29, 8.15, 17.83], [3.75, 10.35, 18.57], [1.86, 0.14, 18.59], [1.29, 4.56, 18.89], [0.66, 6.49, 18.97], [0.01, 2.84, 19.19], [2.53, 2.78, 19.3], [0.01, 8.88, 19.41], [2.54, 8.78, 19.57], [3.14, 5.2, 19.76], [3.83, 7.11, 19.85], [4.38, 0.22, 20.13], [1.21, 1.28, 20.12], [3.8, 3.55, 20.86], [0.59, 4.65, 20.93], [1.26, 8.94, 21.27], [1.89, 10.87, 21.22], [2.56, 7.25, 21.66], [5.03, 7.28, 21.61], [2.5, 2.06, 21.68], [5.02, 2.02, 21.74], [4.53, 9.69, 22.36], [3.72, 0.33, 22.17], [3.06, 4.6, 22.46], [1.27, 5.75, 22.52], [3.74, 7.94, 23.39], [1.81, 8.89, 23.34], [1.36, 2.12, 23.39], [0.59, 4.0, 23.57], [4.92, 0.8, 23.88], [2.36, 0.34, 23.69], [5.01, 6.42, 23.94], [2.64, 6.29, 24.58], [2.8, 2.85, 24.69], [3.91, 4.65, 24.37], [4.09, 9.31, 24.91], [0.82, 10.34, 24.41], [2.88, 6.16, 44.08], [4.19, 8.04, 44.33], [1.8, 8.04, 44.32], [0.38, 8.04, 42.73], [1.53, 6.17, 42.55], [4.09, 6.16, 42.53], [2.97, 6.2, 40.69], [4.42, 8.02, 40.8], [1.93, 8.05, 40.73], [0.44, 8.04, 39.01], [1.68, 6.17, 39.01], [4.23, 6.17, 39.01], [2.96, 6.17, 37.25], [4.2, 8.04, 37.25], [1.71, 8.04, 37.25], [0.44, 8.04, 35.49], [1.68, 6.17, 35.49], [4.23, 6.17, 35.49], [2.96, 6.17, 33.73], [4.2, 8.04, 33.73], [1.71, 8.04, 33.73], [0.44, 8.04, 31.97], [1.68, 6.17, 31.97], [4.23, 6.17, 31.97], [3.01, 6.18, 30.23], [4.32, 7.88, 30.15], [1.83, 8.14, 30.27], [0.54, 8.24, 28.47], [1.42, 6.34, 28.53], [3.89, 5.73, 28.42], [2.68, 6.36, 26.82], [4.09, 7.84, 27.1], [1.68, 8.16, 26.65], [2.88, 9.91, 44.08], [4.19, 0.54, 44.33], [1.8, 0.54, 44.32], [0.38, 0.54, 42.73], [1.53, 9.92, 42.55], [4.09, 9.91, 42.53], [2.97, 9.95, 40.69], [4.42, 0.52, 40.8], [1.93, 0.55, 40.73], [0.44, 0.54, 39.01], [1.68, 9.92, 39.01], [4.23, 9.92, 39.01], [2.96, 9.92, 37.25], [4.2, 0.54, 37.25], [1.71, 0.54, 37.25], [0.44, 0.54, 35.49], [1.68, 9.92, 35.49], [4.23, 9.92, 35.49], [2.96, 9.92, 33.73], [4.2, 0.54, 33.73], [1.71, 0.54, 33.73], [0.44, 0.54, 31.97], [1.68, 9.92, 31.97], [4.23, 9.92, 31.97], [2.91, 10.02, 30.26], [4.28, 0.61, 30.12], [1.79, 0.56, 30.32], [0.34, 0.52, 28.31], [1.71, 10.03, 28.51], [4.25, 9.92, 28.51], [3.1, 9.74, 26.78], [3.92, 0.62, 26.85], [1.39, 10.85, 26.19], [2.88, 2.41, 44.08], [4.19, 4.29, 44.33], [1.8, 4.29, 44.32], [0.38, 4.29, 42.73], [1.53, 2.42, 42.55], [4.09, 2.41, 42.53], [2.97, 2.45, 40.69], [4.42, 4.27, 40.8], [1.93, 4.3, 40.73], [0.44, 4.29, 39.01], [1.68, 2.42, 39.01], [4.23, 2.42, 39.01], [2.96, 2.42, 37.25], [4.2, 4.29, 37.25], [1.71, 4.29, 37.25], [0.44, 4.29, 35.49], [1.68, 2.42, 35.49], [4.23, 2.42, 35.49], [2.96, 2.42, 33.73], [4.2, 4.29, 33.73], [1.71, 4.29, 33.73], [0.44, 4.29, 31.97], [1.68, 2.42, 31.97], [4.23, 2.42, 31.97], [2.97, 2.45, 30.24], [4.13, 4.3, 30.39], [1.64, 4.17, 30.06], [0.39, 4.38, 28.37], [1.71, 2.06, 28.18], [4.25, 2.64, 28.46], [3.05, 2.59, 26.74], [4.3, 4.28, 26.31], [1.84, 4.37, 26.94]], "relaxed_positions_A": [[4.28, 10.66, 7.66], [0.53, 0.67, 6.87], [1.38, 4.96, 7.57], [2.39, 6.56, 7.01], [2.56, 3.29, 7.65], [0.1, 3.3, 7.77], [2.68, 9.3, 7.95], [0.12, 8.84, 7.8], [4.64, 5.66, 8.21], [3.68, 7.47, 8.26], [3.07, 0.69, 8.58], [1.3, 1.78, 8.35], [3.85, 3.84, 9.25], [2.06, 5.07, 9.41], [1.35, 9.25, 9.55], [0.37, 11.08, 9.35], [0.03, 7.66, 10.02], [2.56, 7.58, 10.03], [0.06, 2.3, 10.11], [2.56, 2.43, 10.29], [3.1, 10.03, 10.54], [3.75, 0.72, 10.6], [4.47, 5.0, 10.88], [1.21, 6.14, 10.95], [3.83, 8.39, 11.63], [0.64, 9.46, 11.62], [1.23, 2.57, 11.95], [1.88, 4.49, 12.06], [2.51, 0.84, 12.26], [5.02, 0.79, 12.37], [2.51, 6.88, 12.48], [5.02, 6.82, 12.59], [4.37, 3.17, 12.81], [3.75, 5.11, 12.89], [3.18, 9.52, 13.19], [1.29, 10.56, 13.21], [3.75, 1.52, 13.95], [1.86, 2.56, 13.97], [1.29, 6.97, 14.27], [0.66, 8.91, 14.35], [0.01, 5.26, 14.57], [2.53, 5.2, 14.68], [0.01, 0.05, 14.79], [2.53, 11.24, 14.9], [3.18, 7.59, 15.12], [3.81, 9.52, 15.2], [4.37, 2.69, 15.5], [1.23, 3.73, 15.52], [3.81, 5.94, 16.26], [0.66, 6.98, 16.28], [1.23, 0.14, 16.58], [1.86, 2.08, 16.66], [2.51, 9.67, 16.88], [5.02, 9.62, 16.99], [2.51, 4.47, 17.1], [5.02, 4.41, 17.21], [4.37, 0.75, 17.43], [3.75, 2.69, 17.51], [3.18, 7.11, 17.81], [1.29, 8.15, 17.83], [3.75, 10.35, 18.57], [1.86, 0.14, 18.59], [1.29, 4.56, 18.89], [0.66, 6.49, 18.97], [0.01, 2.84, 19.19], [2.53, 2.78, 19.3], [0.01, 8.88, 19.41], [2.54, 8.78, 19.57], [3.15, 5.19, 19.75], [3.83, 7.11, 19.85], [4.37, 0.23, 20.13], [1.21, 1.28, 20.12], [3.81, 3.55, 20.86], [0.6, 4.64, 20.93], [1.25, 8.94, 21.26], [1.87, 10.87, 21.22], [2.56, 7.25, 21.65], [5.03, 7.27, 21.61], [2.5, 2.06, 21.68], [5.02, 2.02, 21.74], [4.52, 9.68, 22.34], [3.72, 0.33, 22.17], [3.06, 4.6, 22.46], [1.26, 5.75, 22.52], [3.74, 7.94, 23.39], [1.8, 8.88, 23.34], [1.35, 2.11, 23.38], [0.58, 4.0, 23.56], [4.91, 0.79, 23.88], [2.35, 0.33, 23.67], [5.01, 6.42, 23.95], [2.63, 6.29, 24.57], [2.78, 2.85, 24.69], [3.9, 4.64, 24.37], [4.09, 9.32, 24.9], [0.82, 10.34, 24.41], [2.88, 6.16, 44.07], [4.19, 8.03, 44.32], [1.8, 8.03, 44.31], [0.38, 8.03, 42.72], [1.53, 6.16, 42.54], [4.09, 6.15, 42.52], [2.97, 6.19, 40.68], [4.42, 8.02, 40.79], [1.93, 8.04, 40.72], [0.44, 8.04, 39.0], [1.68, 6.16, 39.0], [4.23, 6.16, 39.0], [2.96, 6.16, 37.24], [4.2, 8.04, 37.24], [1.71, 8.04, 37.24], [0.44, 8.04, 35.48], [1.68, 6.16, 35.48], [4.23, 6.16, 35.48], [2.96, 6.16, 33.72], [4.2, 8.04, 33.72], [1.71, 8.04, 33.72], [0.44, 8.04, 31.96], [1.68, 6.16, 31.96], [4.23, 6.16, 31.96], [3.0, 6.16, 30.22], [4.32, 7.89, 30.14], [1.84, 8.13, 30.26], [0.55, 8.24, 28.46], [1.42, 6.33, 28.51], [3.88, 5.73, 28.4], [2.67, 6.36, 26.81], [4.08, 7.85, 27.09], [1.67, 8.17, 26.63], [2.88, 9.91, 44.07], [4.19, 0.53, 44.32], [1.8, 0.53, 44.31], [0.38, 0.53, 42.72], [1.53, 9.91, 42.54], [4.09, 9.9, 42.52], [2.97, 9.94, 40.68], [4.42, 0.52, 40.79], [1.93, 0.54, 40.72], [0.44, 0.54, 39.0], [1.68, 9.91, 39.0], [4.23, 9.91, 39.0], [2.96, 9.91, 37.24], [4.2, 0.54, 37.24], [1.71, 0.54, 37.24], [0.44, 0.54, 35.48], [1.68, 9.91, 35.48], [4.23, 9.91, 35.48], [2.96, 9.91, 33.72], [4.2, 0.54, 33.72], [1.71, 0.54, 33.72], [0.44, 0.54, 31.96], [1.68, 9.91, 31.96], [4.23, 9.91, 31.96], [2.91, 10.01, 30.25], [4.27, 0.6, 30.11], [1.78, 0.56, 30.3], [0.35, 0.52, 28.31], [1.73, 10.02, 28.5], [4.27, 9.92, 28.49], [3.11, 9.74, 26.78], [3.92, 0.62, 26.84], [1.39, 10.86, 26.19], [2.88, 2.41, 44.07], [4.19, 4.28, 44.32], [1.8, 4.28, 44.31], [0.38, 4.28, 42.72], [1.53, 2.41, 42.54], [4.09, 2.4, 42.52], [2.97, 2.44, 40.68], [4.42, 4.27, 40.79], [1.93, 4.29, 40.72], [0.44, 4.29, 39.0], [1.68, 2.41, 39.0], [4.23, 2.41, 39.0], [2.96, 2.41, 37.24], [4.2, 4.29, 37.24], [1.71, 4.29, 37.24], [0.44, 4.29, 35.48], [1.68, 2.41, 35.48], [4.23, 2.41, 35.48], [2.96, 2.41, 33.72], [4.2, 4.29, 33.72], [1.71, 4.29, 33.72], [0.44, 4.29, 31.96], [1.68, 2.41, 31.96], [4.23, 2.41, 31.96], [2.97, 2.43, 30.23], [4.14, 4.3, 30.37], [1.66, 4.17, 30.04], [0.39, 4.38, 28.35], [1.71, 2.06, 28.16], [4.26, 2.62, 28.45], [3.05, 2.59, 26.74], [4.31, 4.27, 26.31], [1.84, 4.37, 26.92]], "largest_force_eV_per_A": 0.011}, "run_times": ["structure search with the learned potential PET-MAD and D3 (195 atoms): 569 s on 16 vCPUs (AMD EPYC).", "r²SCAN+rVV10 potentials and edges of a bulk crystal in our DFT code, 2 runs (3 to 24 atoms): 3 to 12 s each on 16 vCPUs (AMD EPYC, Intel Xeon).", "HSE06 band edges of a bulk crystal in our DFT code (24 atoms): 25 s on 60 vCPUs (AMD EPYC).", "HSE06 band edges of a bulk crystal in our DFT code (3 atoms): 7 s on 16 vCPUs (Intel Xeon).", "r²SCAN+rVV10 relaxation of a slab in our DFT code, 3 runs (96 to 195 atoms): 94 to 957 s each on 16 vCPUs (AMD EPYC).", "r²SCAN+rVV10 single point of a slab in our DFT code, 3 runs (96 to 195 atoms): 45 to 456 s each on 16 vCPUs (AMD EPYC, Intel Xeon)."]}